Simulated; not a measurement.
{"property": "nucleation of a metal on a surface: a small cluster, flat against heaped", "metal": "Mo", "atoms": 2, "substrate": "fluorinated α-Al₂O₃(0001), with 15.3 bridging F per nm²", "series": ["Mo clusters on fluorinated α-Al₂O₃(0001), with 15.3 bridging F per nm², by the number of atoms", "Clusters of 2 atoms on fluorinated α-Al₂O₃(0001), with 15.3 bridging F per nm², by the metal", "Clusters of 2 Mo atoms, by the substrate"], "slab": "The slab was cut from the bulk crystal, with 4 Al–O₃–Al layers, of which the lowest is held. Each outer Al and its three O were replaced by three F. Its back has the same ending, which is held too. Its cell has 126 atoms.", "method": "Plane-wave PAW DFT, with a dipole correction, a 2×2 k-mesh and 0.03 eV of Gaussian smearing, from which the energies are extrapolated to none. r²SCAN+rVV10 (cutoff 570 eV) chose the structures. PBEsol (510 eV) and rev-vdW-DF2 (510 eV) relaxed those again wherever they give a value, with no wider search. All are on r²SCAN+rVV10's lattice. HSE06+D3(BJ) (510 eV) gives single points on r²SCAN+rVV10's structures. In the DFT code each final energy had a search for lower electronic states with collinear spins, which doesn't try every magnetic order. There is no spin–orbit, zero-point or thermal term, and no vibrations were calculated. The free atom is in each method's lowest state, which needn't be the real atom's.", "search": "The learned potentials PET-MAD-S v1.6.0 and PET-OMat-S v1.0.0 (with D3) and a third one relaxed 350 random, grown and altered starts, and any that split or came within 4.3 Å of its periodic image was dropped. r²SCAN+rVV10 at 450 eV on a 1×1 k-mesh shifted off Γ began to relax 15 of their low structures, and went on with 8, of which 4 had the full settings. A potential also chose some of the relaxations' steps, but every structure here ends on DFT's own forces (at most 0.06 eV/Å, or 0.08 in the other relaxed methods).", "definitions": "A cluster is heaped if an atom sits on top of others, or stands over 1.2 Å above one and clearly further from the slab, so an upright one counts. Any other is called flat, and can be tilted, puckered or even three-dimensional. Either may be a saddle. One under which a bond of the slab has parted counts apart, as reacted. Reactions, alloying and defects weren't searched for. But for their difference, the energies are of the lower of flat and heaped, and a positive binding is a gain.", "known_errors": "This method missed our own marks against measurements. In r²SCAN+rVV10, dimers' binding on metals had a median error of 47% (0.09 eV; always guessing the measured median gives 34%), too strong in 6 of 14, with the right sign in 10 of 11 changes over 0.1 eV. Lone atoms' binding, nearly all on metals, had a median error of 26% (0.53 eV; always guessing the measured median gives 15%), too strong in 21 of 26, with the right sign in 48 of 62 changes over 0.1 eV. Whether the flat cluster of six is the lower gave the observed wetting in 50 of 59 pairs, and wrongly said 'wets' in 9 and 'does not wet' in 0, while guessing that metals alone are wetted gets 50. No nitride, silica or passivated face was among these. A search of twice the effort from another seed, on 25 random pairs of this sort, ended over 0.1 eV lower for 8 of 129 structures and as much higher for 1 (by at most 1.2 eV, or 11% of that one's binding against free atoms). It found 6 forms that the first hadn't, and missed 3. With a denser mesh (and a metal one layer thicker) or a wider sheet, the binding per atom of 12 clusters of four against free atoms moved by at most 0.09 eV (2%). Heaped less flat moved by at most 0.11 eV (10% of its mean size), but for one case whose new search missed the lowest heap, by 2.0 eV.", "energies_eV": {"heaped less flat, for the whole cluster (positive if flat is lower)": {"r²SCAN+rVV10": 0.01, "PBEsol": 0.0, "rev-vdW-DF2": 0.01, "HSE06+D3(BJ)": 0.03}, "binding per atom, against lone adatoms": {"r²SCAN+rVV10": 1.28, "PBEsol": 2.33, "rev-vdW-DF2": 2.2, "HSE06+D3(BJ)": 1.14}, "binding of the last atom, against a lone adatom": {"r²SCAN+rVV10": 2.55, "PBEsol": 4.65, "rev-vdW-DF2": 4.41, "HSE06+D3(BJ)": 2.29}, "energy per atom over the bulk metal": {"r²SCAN+rVV10": 4.56, "PBEsol": 4.78, "rev-vdW-DF2": 4.41}, "binding per atom, against free atoms": {"r²SCAN+rVV10": 1.42, "PBEsol": 2.33, "rev-vdW-DF2": 2.35, "HSE06+D3(BJ)": 1.46}}, "agreement_on_the_sign": {"heaped less flat, for the whole cluster (positive if flat is lower)": "too close to tell, as a value is within 0.05 eV of zero", "binding per atom, against lone adatoms": "all 4 methods agree"}, "structures_in_r²SCAN+rVV10": {"surface_cell_ang": [[12.58, 0.0], [-6.29, 10.89]], "flat": {"shape": "a line", "raised_atoms": 0, "distances_between_neighbours_ang": [2.01], "each_atom's_nearest_in_the_slab_ang": ["F 3.61", "F 3.03"], "heights_over_the_clean_slab's_highest_atom_but_H_ang": [3.53, 2.94], "largest_move_of_a_slab_atom_but_H_ang": 0.02, "bader_charge_e": 0.08, "atoms'_Hirshfeld_moments_muB": [2.7, -2.7], "moment_of_the_cell_muB": 0.0, "highest_filled_and_lowest_empty_level_on_the_mesh_from_the_vacuum_eV": [-4.69, -2.08], "binding_within_the_cluster_lifted_off_and_frozen_eV": 2.59, "binding_of_that_frozen_cluster_to_the_slab_eV": 0.26, "distance_to_its_periodic_image_ang": 10.7, "atoms_from_its_middle_ang": ["Mo 0.53 -0.80 0.29", "Mo -0.53 0.80 -0.29"], "nearest_slab_atoms_ang": ["F -1.11 0.40 -3.24"]}, "heaped": {"shape": "a line", "raised_atoms": 1, "distances_between_neighbours_ang": [2.01], "each_atom's_nearest_in_the_slab_ang": ["F 4.11", "F 3.00, F 3.34"], "heights_over_the_clean_slab's_highest_atom_but_H_ang": [3.97, 2.73], "largest_move_of_a_slab_atom_but_H_ang": 0.02, "bader_charge_e": 0.08, "atoms'_Hirshfeld_moments_muB": [2.7, -2.6], "moment_of_the_cell_muB": 0.0, "highest_filled_and_lowest_empty_level_on_the_mesh_from_the_vacuum_eV": [-4.59, -2.05], "binding_within_the_cluster_lifted_off_and_frozen_eV": 2.59, "binding_of_that_frozen_cluster_to_the_slab_eV": 0.25, "distance_to_its_periodic_image_ang": 11.1, "atoms_from_its_middle_ang": ["Mo -0.32 -0.72 0.62", "Mo 0.32 0.72 -0.62"], "nearest_slab_atoms_ang": ["F -0.78 0.20 -3.36", "F 2.25 0.68 -3.35"]}}, "states_in_HSE06+D3(BJ)": {"flat": {"moment_of_the_cell_muB": 0.0, "highest_filled_and_lowest_empty_level_on_the_mesh_from_the_vacuum_eV": [-4.69, -2.07]}, "heaped": {"moment_of_the_cell_muB": 0.0, "highest_filled_and_lowest_empty_level_on_the_mesh_from_the_vacuum_eV": [-4.62, -1.98]}, "clean slab": {"band_edges_from_the_vacuum_on_a_3x3_mesh_through_Gamma_eV": [-10.19, -1.5]}, "D3's_part_of_heaped_less_flat_which_can_jump_with_coordination_eV": 0.02}, "lone_adatom": {"binding_against_the_free_atom_eV": {"r²SCAN+rVV10": 0.15, "PBEsol": 0.01, "rev-vdW-DF2": 0.14, "HSE06+D3(BJ)": 0.31}, "in_r²SCAN+rVV10": {"each_atom's_nearest_in_the_slab_ang": ["F 3.53"], "heights_over_the_clean_slab's_highest_atom_but_H_ang": [3.05], "largest_move_of_a_slab_atom_but_H_ang": 0.0, "bader_charge_e": 0.05, "atoms'_Hirshfeld_moments_muB": [5.9], "moment_of_the_cell_muB": 6.0, "highest_filled_and_lowest_empty_level_on_the_mesh_from_the_vacuum_eV": [-4.75, -1.79]}}, "free_atom's_unpaired_electrons": {"r²SCAN+rVV10": 6.0, "PBEsol": 6.0, "rev-vdW-DF2": 6.0, "HSE06+D3(BJ)": 6.0}, "bulk_metal_cohesive_energy_eV": {"r²SCAN+rVV10": 5.99, "PBEsol": 7.12, "rev-vdW-DF2": 6.76}, "clean_slab_in_r²SCAN+rVV10": {"band_edges_from_the_vacuum_on_a_3x3_mesh_through_Gamma_eV": [-9.32, -1.61]}, "run_times": ["relaxations with a learned potential, and not DFT, 6 runs (127 to 128 atoms): 1 to 12 s each on one shared H100.", "search for a cluster's structures on the learned potential PET-MAD-S v1.6.0, 2 runs (127 to 128 atoms): 309 to 911 s each on 8 vCPUs (AMD EPYC).", "search for a cluster's structures on the learned potential PET-OMat-S v1.0.0, 2 runs (127 to 128 atoms): 182 to 567 s each on 8 vCPUs (Intel Xeon).", "r²SCAN+rVV10 points of a first look at a cluster, in the DFT code, 10 runs (127 to 128 atoms): 228 to 1,561 s each on 8 vCPUs (AMD EPYC 9755, Intel Xeon).", "r²SCAN+rVV10 points of a first look at a cluster (first steps chosen on PET-MAD-S v1.6.0, corrected to them), in the DFT code, 5 runs (127 to 128 atoms): 293 to 502 s each on 8 vCPUs (AMD EPYC 9755).", "r²SCAN+rVV10 points of a first look at a cluster (first steps chosen on PET-OMat-S v1.0.0, corrected to them), in the DFT code, 8 runs (127 to 128 atoms): 242 to 592 s each on 8 vCPUs (AMD EPYC 9755, Intel Xeon).", "r²SCAN+rVV10 points that relax a cluster, in the DFT code, 8 runs (127 to 128 atoms): 205 to 795 s each on 8 vCPUs (AMD EPYC 9755, Intel Xeon).", "r²SCAN+rVV10 points that relax a cluster (first steps chosen on PET-MAD-S v1.6.0, corrected to them), in the DFT code (128 atoms): 457 s on 8 vCPUs (AMD EPYC 9755).", "r²SCAN+rVV10 points that relax a cluster, with the search for lower states, in the DFT code, 5 runs (127 to 128 atoms): 411 to 1,433 s each on 16 vCPUs (AMD EPYC, Intel Xeon).", "PBEsol points that relax a cluster, with the search for lower states, in the DFT code, 3 runs (127 to 128 atoms): 304 to 841 s each on 16 vCPUs (AMD EPYC, AMD EPYC 9755, Intel Xeon Platinum 8488C).", "rev-vdW-DF2 points that relax a cluster, with the search for lower states, in the DFT code, 3 runs (127 to 128 atoms): 264 to 840 s each on 16 vCPUs (AMD EPYC, AMD EPYC 9755, Intel Xeon).", "HSE06+D3(BJ) single point of a cluster on its slab, with the search for lower states, in the DFT code, 3 runs (127 to 128 atoms): 887 to 1,537 s each on 32 vCPUs (AMD EPYC 9755, Intel Xeon).", "r²SCAN+rVV10 single points of a cluster lifted off its slab, with the search for lower states, in the DFT code, 2 runs (2 atoms): 170 to 189 s each on 8 vCPUs (AMD EPYC 9755).", "r²SCAN+rVV10 relaxation of a clean slab (126 atoms): 251 s on 16 vCPUs (Intel Xeon).", "test of whether clusters break a slab's bonds, on the learned potential PET-MAD-S v1.6.0 (130 atoms): 555 s on 4 vCPUs (AMD EPYC).", "test of whether clusters break a slab's bonds, on the learned potential PET-OMat-S v1.0.0 (130 atoms): 267 s on 4 vCPUs (AMD EPYC).", "drawing of a cluster's random starts, 14 runs (127 to 132 atoms): 2 to 4 s each on 4 vCPUs (AMD EPYC, Intel Xeon).", "r²SCAN+rVV10 points that relax a cluster (first steps chosen on PET-OMat-S v1.0.0, corrected to them), in the DFT code, 3 runs (127 atoms): 213 to 498 s each on 8 vCPUs (AMD EPYC 9755, Intel Xeon).", "r²SCAN+rVV10 points that relax a cluster, with the search for lower states (first steps chosen on PET-OMat-S v1.0.0, corrected to them), in the DFT code (127 atoms): 714 s on 16 vCPUs (Intel Xeon).", "PBEsol relaxation of a clean slab, 2 runs (126 atoms): 38 to 140 s each on 16 vCPUs (Intel Xeon).", "rev-vdW-DF2 relaxation of a clean slab, 2 runs (126 atoms): 41 to 255 s each on 16 vCPUs (Intel Xeon).", "r²SCAN+rVV10 single point of a clean slab, with the search for lower states, in the DFT code (126 atoms): 245 s on 16 vCPUs (AMD EPYC 9755).", "r²SCAN+rVV10 states of a free atom in the DFT code (1 atoms): 34 s on 8 vCPUs (AMD EPYC).", "r²SCAN+rVV10 relaxation of a bulk metal in the DFT code (1 atoms): 11 s on 8 vCPUs (AMD EPYC).", "r²SCAN+rVV10 single point of a clean slab, for its band edges, in the DFT code (126 atoms): 13 s on 32 vCPUs (AMD EPYC).", "PBEsol single point of a clean slab, with the search for lower states, in the DFT code (126 atoms): 96 s on 16 vCPUs (Intel Xeon).", "PBEsol states of a free atom in the DFT code (1 atoms): 13 s on 8 vCPUs (AMD EPYC).", "PBEsol relaxation of a bulk metal in the DFT code (1 atoms): 8 s on 8 vCPUs (AMD EPYC).", "rev-vdW-DF2 single point of a clean slab, with the search for lower states, in the DFT code (126 atoms): 114 s on 16 vCPUs (AMD EPYC).", "rev-vdW-DF2 states of a free atom in the DFT code (1 atoms): 24 s on 8 vCPUs (AMD EPYC).", "rev-vdW-DF2 relaxation of a bulk metal in the DFT code (1 atoms): 8 s on 8 vCPUs (AMD EPYC).", "HSE06+D3(BJ) single point of a clean slab, with the search for lower states, in the DFT code (126 atoms): 1,482 s on 32 vCPUs (Intel Xeon).", "HSE06+D3(BJ) states of a free atom in the DFT code (1 atoms): 25 s on 8 vCPUs (AMD EPYC).", "HSE06+D3(BJ) single point of a clean slab, for its band edges, in the DFT code (126 atoms): 319 s on 32 vCPUs (AMD EPYC 9755)."]}